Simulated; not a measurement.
{"series": "Reactions of ScCp3 in the gas: exchange at Sc–Cp", "what_changes": "the other molecule", "about": "These values are gathered from the members' own records, and the series may have further members that aren't given here. A pair of members is compared in the methods that have both. The methods disagree on it if two put it in opposite orders, each by more than any stated margin, and it's otherwise too close to tell if one is within that margin. Signs are counted likewise. A percentage is null where the mean size is within the margin. Agreement between methods doesn't show that they're right.", "quantities": [{"quantity": "the reaction's enthalpy at 298 K, in kJ/mol", "methods_and_checks": ["Single points in def2-TZVPD in PySCF, on ωB97X-D3(BJ) structures (or in a few cases ωB97X-V's) that the learned potential OrbMol-v2 proposed, with harmonic thermal terms. Each is one reaction of free molecules in the gas, which was listed by rule, and the pair may react faster in another way. Against measurements on small molecules, ωB97M-V missed three of our five marks. Its reaction enthalpies are off by 7 kJ/mol on average (8%) in 27 cases with no transition metal, which passed, and by 20 (24%) in 14 with one, which missed. Its 16 rates of abstraction are off threefold on average, which passed. Its 12 other rates are off twentyfold, and their changes between like cases by 106%, which missed. The worst are its only two of transition metals: Ti(NMe2)4 with NH3 is ten million times too slow, for no known reason, and Fe(CO)4 with H2, which changes spin, 20,000 times too fast. Its 20 activation energies are off by 7 kJ/mol (42%), which missed. In that order CCSD(T), which lacks that Ti case, is off by 6%, 16%, elevenfold, eightfold and 21%. Four more cases have no calculated rate. Nearly all the rates are of silanes and germanes, and none is of Mo, W, Ru, Rh or Ir, nor of an exchange between centres, a silylation, an addition to an oxo or a transfer of O."], "members": [{"member": "ScCp3 + Al(CH3)3 → Sc(CH3)Cp2 + Al(CH3)2Cp (Cp is cyclopentadienyl, C5H5)", "note": "Its own record has doubts.", "ωB97M-V": 50.8, "PW6B95-D3(BJ)": 58.1, "PBE0-D3(BJ)": 48.4, "r²SCAN-D4": 52.0}, {"member": "ScCp3 + AlCl3 → ScCp2Cl + AlCpCl2 (Cp is cyclopentadienyl, C5H5)", "ωB97M-V": -44.9, "PW6B95-D3(BJ)": -43.1, "PBE0-D3(BJ)": -53.4, "r²SCAN-D4": -45.5}, {"member": "ScCp3 + AlH3 → ScHCp2 + AlH2Cp (Cp is cyclopentadienyl, C5H5)", "note": "Its own record has doubts.", "ωB97M-V": 26.5, "PW6B95-D3(BJ)": 33.9, "PBE0-D3(BJ)": 21.9, "r²SCAN-D4": 27.4}, {"member": "ScCp3 + CH3OH → Sc(CH3O)Cp2 + CpH (Cp is cyclopentadienyl, C5H5)", "note": "Its own record has doubts.", "ωB97M-V": -43.9, "PW6B95-D3(BJ)": -30.5, "PBE0-D3(BJ)": -42.2, "r²SCAN-D4": -48.8}, {"member": "ScCp3 + HCOOH → Sc(HCOO)Cp2 + CpH (Cp is cyclopentadienyl, C5H5)", "note": "Its own record has doubts.", "ωB97M-V": -127.7, "PW6B95-D3(BJ)": -112.7, "PBE0-D3(BJ)": -120.8, "r²SCAN-D4": -129.6}, {"member": "ScCp3 + HCl → ScCp2Cl + CpH (Cp is cyclopentadienyl, C5H5)", "ωB97M-V": -96.0, "PW6B95-D3(BJ)": -83.8, "PBE0-D3(BJ)": -98.3, "r²SCAN-D4": -96.5}, {"member": "ScCp3 + HI → ScCp2I + CpH (Cp is cyclopentadienyl, C5H5)", "ωB97M-V": -93.5, "PW6B95-D3(BJ)": -84.1, "PBE0-D3(BJ)": -100.5, "r²SCAN-D4": -91.8}, {"member": "ScCp3 + N2H4 → Sc(NH2NH)Cp2 + CpH (Cp is cyclopentadienyl, C5H5)", "ωB97M-V": -12.1, "PW6B95-D3(BJ)": 1.0, "PBE0-D3(BJ)": -10.9, "r²SCAN-D4": -18.2}, {"member": "ScCp3 + SiH4 → Sc(SiH3)Cp2 + CpH (Cp is cyclopentadienyl, C5H5)", "ωB97M-V": 101.6, "PW6B95-D3(BJ)": 112.3, "PBE0-D3(BJ)": 88.3, "r²SCAN-D4": 104.2}], "agreement": {"margin": 4.0, "all methods": {"on_each_member's_sign": {"agree": 8, "disagree": 0, "too_close_to_tell": 1}, "on_each_pair's_order": {"agree": 34, "disagree": 0, "too_close_to_tell": 2}}, "PW6B95-D3(BJ) against ωB97M-V": {"on_each_member's_sign": {"agree": 8, "disagree": 0, "too_close_to_tell": 1}, "on_each_pair's_order": {"agree": 34, "disagree": 0, "too_close_to_tell": 2}, "mean_difference": 10.0, "mean_absolute_difference_as_percent_of_the_mean_size": 15.1, "mean_absolute_difference_in_changes_between_members_as_percent_of_their_mean_size": 5.2}, "PBE0-D3(BJ) against ωB97M-V": {"on_each_member's_sign": {"agree": 9, "disagree": 0}, "on_each_pair's_order": {"agree": 34, "disagree": 0, "too_close_to_tell": 2}, "mean_difference": -3.14, "mean_absolute_difference_as_percent_of_the_mean_size": 8.0, "mean_absolute_difference_in_changes_between_members_as_percent_of_their_mean_size": 8.0}, "r²SCAN-D4 against ωB97M-V": {"on_each_member's_sign": {"agree": 9, "disagree": 0}, "on_each_pair's_order": {"agree": 34, "disagree": 0, "too_close_to_tell": 2}, "mean_difference": -0.844, "mean_absolute_difference_as_percent_of_the_mean_size": 3.4, "mean_absolute_difference_in_changes_between_members_as_percent_of_their_mean_size": 3.8}}}, {"quantity": "the enthalpy of the fastest path's highest saddle over the free reactants at 298 K, in kJ/mol", "methods_and_checks": ["Single points in def2-TZVPD in PySCF, on ωB97X-D3(BJ) structures (or in a few cases ωB97X-V's) that the learned potential OrbMol-v2 proposed, with harmonic thermal terms. Each is one reaction of free molecules in the gas, which was listed by rule, and the pair may react faster in another way. Against measurements on small molecules, ωB97M-V missed three of our five marks. Its reaction enthalpies are off by 7 kJ/mol on average (8%) in 27 cases with no transition metal, which passed, and by 20 (24%) in 14 with one, which missed. Its 16 rates of abstraction are off threefold on average, which passed. Its 12 other rates are off twentyfold, and their changes between like cases by 106%, which missed. The worst are its only two of transition metals: Ti(NMe2)4 with NH3 is ten million times too slow, for no known reason, and Fe(CO)4 with H2, which changes spin, 20,000 times too fast. Its 20 activation energies are off by 7 kJ/mol (42%), which missed. In that order CCSD(T), which lacks that Ti case, is off by 6%, 16%, elevenfold, eightfold and 21%. Four more cases have no calculated rate. Nearly all the rates are of silanes and germanes, and none is of Mo, W, Ru, Rh or Ir, nor of an exchange between centres, a silylation, an addition to an oxo or a transfer of O."], "members": [{"member": "ScCp3 + Al(CH3)3 → Sc(CH3)Cp2 + Al(CH3)2Cp (Cp is cyclopentadienyl, C5H5)", "note": "Its own record has doubts.", "ωB97M-V": -7.6, "PW6B95-D3(BJ)": -15.3, "PBE0-D3(BJ)": -6.0, "r²SCAN-D4": -6.1}, {"member": "ScCp3 + CH3OH → Sc(CH3O)Cp2 + CpH (Cp is cyclopentadienyl, C5H5)", "note": "Its own record has doubts.", "ωB97M-V": -27.2, "PW6B95-D3(BJ)": -17.1, "PBE0-D3(BJ)": -33.2, "r²SCAN-D4": -44.1}, {"member": "ScCp3 + HCOOH → Sc(HCOO)Cp2 + CpH (Cp is cyclopentadienyl, C5H5)", "note": "Its own record has doubts.", "ωB97M-V": -50.1, "PW6B95-D3(BJ)": -43.3, "PBE0-D3(BJ)": -60.2, "r²SCAN-D4": -73.1}, {"member": "ScCp3 + HI → ScCp2I + CpH (Cp is cyclopentadienyl, C5H5)", "ωB97M-V": 15.9, "PW6B95-D3(BJ)": 5.8, "PBE0-D3(BJ)": -5.5, "r²SCAN-D4": -3.8}, {"member": "ScCp3 + N2H4 → Sc(NH2NH)Cp2 + CpH (Cp is cyclopentadienyl, C5H5)", "ωB97M-V": 4.8, "PW6B95-D3(BJ)": 13.2, "PBE0-D3(BJ)": -9.4, "r²SCAN-D4": -13.4}, {"member": "ScCp3 + SiH4 → Sc(SiH3)Cp2 + CpH (Cp is cyclopentadienyl, C5H5)", "ωB97M-V": 113.8, "PW6B95-D3(BJ)": 98.9, "PBE0-D3(BJ)": 74.8, "r²SCAN-D4": 76.1}], "agreement": {"margin": 4.0, "all methods": {"on_each_member's_sign": {"agree": 4, "disagree": 2}, "on_each_pair's_order": {"agree": 11, "disagree": 2, "too_close_to_tell": 2}}, "PW6B95-D3(BJ) against ωB97M-V": {"on_each_member's_sign": {"agree": 6, "disagree": 0}, "on_each_pair's_order": {"agree": 13, "disagree": 1, "too_close_to_tell": 1}, "mean_difference": -1.23, "mean_absolute_difference_as_percent_of_the_mean_size": 26.4, "mean_absolute_difference_in_changes_between_members_as_percent_of_their_mean_size": 20.3}, "PBE0-D3(BJ) against ωB97M-V": {"on_each_member's_sign": {"agree": 4, "disagree": 2}, "on_each_pair's_order": {"agree": 12, "disagree": 0, "too_close_to_tell": 3}, "mean_difference": -14.9, "mean_absolute_difference_as_percent_of_the_mean_size": 42.1, "mean_absolute_difference_in_changes_between_members_as_percent_of_their_mean_size": 26.4}, "r²SCAN-D4 against ωB97M-V": {"on_each_member's_sign": {"agree": 4, "disagree": 1, "too_close_to_tell": 1}, "on_each_pair's_order": {"agree": 13, "disagree": 1, "too_close_to_tell": 1}, "mean_difference": -19.0, "mean_absolute_difference_as_percent_of_the_mean_size": 53.3, "mean_absolute_difference_in_changes_between_members_as_percent_of_their_mean_size": 22.5}}}]}